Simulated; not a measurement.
{"material": "Fm-3m Ir(111) on R-3m Al₄C₃(0001)", "family": "metals on semiconductors and insulators", "design": {"substrate": "Al4C3", "film": "Ir", "fit": 1}, "method": "One abrupt interface between two stoichiometric slabs in vacuum, at 0 K, with the film strained to the substrate. Indices are on the axes of each space group's standard setting. Each crystal was relaxed beforehand in r²SCAN+rVV10 in VASP. The learned potential PET-MAD ranked its faces and endings, and with D3 chose the arrangement, and but for magnetic metals and some other magnets set the film's thinning and inner displacements and each slab's far face, which DFT holds as they are. r²SCAN+rVV10 in our DFT code (PAW, 480 eV, dipole correction) relaxed up to 6 Å on each side of the interface, and the same atoms of each slab alone, for up to three pairs of endings. The values are those of the pair with the highest work of separation less the cost of its two cuts, which is the potential's less what the bare slabs gain in DFT. Band edges are those of the unstrained bulk crystals in HSE06, plus any spin–orbit shift from r²SCAN in VASP, lined up by the atoms' potentials in each slab's middle, and followed to the interface along any field there.", "check_against_measurements": {"summary": "The barriers were compared with published measurements on 249 pairs, whatever face was measured and with a pair's two barriers related by its measured gap, and were 0.45 eV off for electrons and 0.53 for holes (root mean square), with the largest misses on wide gaps. Their differences between two substrates under one metal beat predicting none, though for electrons only narrowly without the gaps of over 5 eV, but those between two metals on one substrate didn't: they were 0.44 eV off against 0.38, though 70% of those measured at 0.2 eV or more had the right sign. The works were compared with those of 62 pairs, mostly from liquid drops on ceramics or glass and then raised by 28% (the median by which the solid metals' calculated surface energies exceed their liquids' measured surface tensions), and were 0.76 J/m² too high on average, most of all on nitrides, SiC and diamond, and their differences were worse than predicting none (1.04 against 0.54 J/m²). The dipole is unchecked. Where two metals' barriers were calculated to differ by 0.65 eV or more, the measured difference was typically a third of that, so a ranking of metals is the calculation's, and may not hold in real contacts. The 25 electron barriers that were calculated at 0.6 eV or less, with 1.5 eV or more for holes, were 0.5 eV too low on average. About a fifth of the library was added after this comparison: most of its magnets, ordered alloys and semimetals, every crystal of over 24 atoms, and those with Pr, Nd or a noble gas. Eleven electron barriers with those metals, seven of them Cr's, were then 0.77 eV off, or 0.43 without Cr on BN, which was 2.2 eV too low. Three more were stopped unfinished.", "properties": {"electron barrier": {"bar": "missed, with an error in a change of substrate of 0.63 eV, against a bar of 0.40 and 1.31 for predicting no change", "least_change_taken_as_resolved": "0.65 eV"}, "hole barrier": {"bar": "missed, with an error in a change of substrate of 0.80 eV, against a bar of 0.40 and 1.71 for predicting no change", "least_change_taken_as_resolved": "0.8 eV"}}, "failed": {"a barrier's change between two metals on one substrate": "an error of 0.44 eV, against a bar of 0.40 and 0.38 for predicting no change", "work of separation": "an error in a change of 1.04 J/m², against a bar of 0.45 and 0.54 for predicting no change"}}, "known_limit": "Against measurements of liquid metals on crystals with a gap, this method's works of separation did worse than predicting no change. They are those of ideal, clean faces, and can be many times the measured ones, above all on diamond, SiC and nitrides. Our DFT code often warns that a k-mesh, which is shifted off Γ, lacks the crystal's symmetry. For 107 bulk crystals with that warning, the HSE06 gaps were within 0.1 eV of VASP's. Its effect on the slabs is untested.", "warnings": ["Nothing tests how far the two crystals would react in time, or whether this interface could be grown. Other faces, endings or oxygen contents can give very different values."], "substrate": {"formula": "Al4C3", "space_group": "R-3m", "lattice_lengths_A": [3.33, 3.33, 24.898], "face": "(0001)", "cells_in_the_ending": 1, "outer_planes_before_relaxing": "Al, C at 0.3 Å, Al at 2.2 Å", "on_the_relaxed_bare_face": "each element's outermost atom lies at a depth of 0.0 Å for Al and 0.2 Å for C", "hse06_gap_eV": 2.14, "r2scan_rvv10_gap_without_spin_orbit_coupling_eV": 1.67, "spin_orbit_coupling_included": false, "bare_ionisation_energy_eV": 4.65, "bare_electron_affinity_eV": 2.5}, "film": {"formula": "Ir", "space_group": "Fm-3m", "lattice_lengths_A": [3.833, 3.833, 3.833], "face": "(111)", "cells_in_the_ending": 1, "outer_planes_before_relaxing": "Ir, Ir at 2.2 Å", "note": "The lattice lengths are the unstrained crystal's, and the bare levels the strained film's.", "bare_work_function_eV": 5.57}, "fit": "13 cells of Ir(111) on 9 of Al₄C₃(0001), with [4-1-3] along [1-210], in 86.5 Å² and 267 atoms; the film is strained by +2.2% and +2.2% in the plane and −0.9% along its normal", "values": {"electron_barrier_eV": 0.97, "hole_barrier_eV": 1.17, "work_of_separation_J_per_m2": 2.17, "shortest_distance_across_A": 2.31, "interface_dipole_eV": 2.1}, "standard_errors": {}, "definitions": {"electron_barrier_eV": "The substrate's conduction edge less the Fermi level.", "hole_barrier_eV": "The Fermi level less the substrate's valence edge.", "work_of_separation_J_per_m2": "The energy to part the interface into two relaxed slabs, with the film still strained.", "shortest_distance_across_A": "The shortest distance between an atom of the substrate and one of the film.", "interface_dipole_eV": "How far joining raises the film's levels against the substrate's, from where a common vacuum level puts them."}, "search": ["the learned potential PET-MAD, with D3's dispersion, relaxed 32 placings, and has a work of separation of 2.30 J/m² for this one", "Al₄C₃ ends, before relaxing and in one cell of its face, in Al, C at 0.3 Å, Al at 2.2 Å"], "other_endings": [], "bonding": "shortest distance across 2.31 Å (Ir–C, the film's atom first); contacts within 1.17 times their covalent radii and 0.7 Å of both atoms' shortest: Ir–C 8.1 per nm² at 2.31–2.45 Å, Ir–Al 24.3 per nm² at 2.45–3.05 Å", "structure": {"cell_A": [[9.991, 0.0, 0.0], [-4.996, 8.653, 0.0], [0.0, 0.0, 50.4]], "symbols": "Al C Al C Al C Al Al C Al C Al C Al Al C Al C Al C Al Al C Al C Al C Al Al C Al C Al C Al Al C Al C Al C Al Al C Al C Al C Al Al C Al C Al C Al Al C Al C Al C Al Al C Al C Al C Al Al C Al C Al C Al Al C Al C Al C Al Al C Al C Al C Al Al C Al C Al C Al Al C Al C Al C Al Al C Al C Al C Al Al C Al C Al C Al Al C Al C Al C Al Al C Al C Al C Al Al C Al C Al C Al Al C Al C Al C Al Al C Al C Al C Al Al C Al C Al C Al Al C Al C Al C Al Al C Al C Al C Al Al C Al C Al C Al Al C Al C Al C Al Ir Ir Ir Ir Ir Ir Ir Ir Ir Ir Ir Ir Ir Ir Ir Ir Ir Ir Ir Ir Ir Ir Ir Ir Ir Ir Ir Ir Ir Ir Ir Ir Ir Ir Ir Ir Ir Ir Ir Ir Ir Ir Ir Ir Ir Ir Ir Ir Ir Ir Ir Ir Ir Ir Ir Ir Ir Ir Ir Ir Ir Ir Ir Ir Ir Ir Ir Ir Ir Ir Ir Ir Ir Ir Ir Ir Ir Ir", "substrate_atoms": 189, "positions_from_the_learned_potential_A": [[-0.0, 1.92, 7.19], [4.99, 8.65, 7.42], [5.0, 8.65, 9.36], [-0.0, 1.92, 10.37], [1.67, 0.96, 11.35], [1.67, 0.96, 13.26], [-0.0, 1.92, 13.6], [1.67, 0.96, 15.42], [0.0, 1.92, 15.75], [0.0, 1.92, 17.67], [1.67, 0.96, 18.66], [1.67, 2.88, 19.65], [1.67, 2.88, 21.56], [1.67, 0.96, 21.9], [3.33, 0.0, 23.72], [1.67, 0.96, 24.05], [1.66, 0.95, 25.96], [-4.97, 8.64, 26.95], [0.02, 1.86, 27.95], [-0.01, 1.81, 29.89], [-1.64, 2.89, 30.12], [-1.67, 4.8, 7.19], [8.32, 2.88, 7.42], [8.33, 2.88, 9.36], [-1.67, 4.8, 10.37], [0.0, 3.84, 11.35], [-0.0, 3.85, 13.26], [-1.67, 4.81, 13.6], [-0.0, 3.85, 15.42], [-1.67, 4.81, 15.75], [-1.67, 4.81, 17.67], [-0.0, 3.85, 18.66], [-0.0, 5.77, 19.65], [-0.0, 5.77, 21.56], [-0.0, 3.85, 21.9], [1.67, 2.88, 23.72], [0.0, 3.85, 24.05], [0.0, 3.82, 25.96], [8.33, 2.87, 26.98], [-1.66, 4.81, 27.89], [-1.67, 4.81, 29.78], [6.65, 5.75, 30.12], [-3.33, 7.69, 7.19], [6.66, 5.76, 7.42], [6.66, 5.76, 9.36], [-3.33, 7.69, 10.37], [-1.66, 6.73, 11.35], [-1.67, 6.73, 13.26], [-3.33, 7.69, 13.6], [-1.67, 6.73, 15.42], [-3.33, 7.69, 15.75], [-3.33, 7.69, 17.67], [-1.67, 6.73, 18.66], [-1.67, 8.65, 19.65], [-1.67, 8.65, 21.56], [-1.67, 6.73, 21.9], [-0.0, 5.77, 23.72], [-1.67, 6.73, 24.05], [-1.64, 6.75, 25.96], [6.64, 5.78, 26.98], [-3.27, 7.7, 27.96], [-3.22, 7.68, 29.9], [5.03, 8.53, 30.17], [3.33, 1.92, 7.19], [-1.67, 8.65, 7.42], [-1.66, 8.65, 9.36], [3.33, 1.92, 10.37], [5.0, 0.96, 11.35], [5.0, 0.96, 13.26], [3.33, 1.92, 13.6], [5.0, 0.96, 15.42], [3.33, 1.92, 15.75], [3.33, 1.92, 17.67], [5.0, 0.96, 18.66], [5.0, 2.88, 19.65], [5.0, 2.88, 21.56], [5.0, 0.96, 21.9], [6.66, 0.0, 23.72], [5.0, 0.96, 24.05], [5.01, 0.97, 25.96], [3.35, 0.01, 26.96], [3.33, 1.93, 27.91], [3.33, 1.93, 29.81], [1.64, 2.78, 30.16], [1.66, 4.8, 7.19], [1.66, 2.88, 7.42], [1.67, 2.88, 9.36], [1.67, 4.8, 10.37], [3.33, 3.84, 11.35], [3.33, 3.85, 13.26], [1.67, 4.81, 13.6], [3.33, 3.85, 15.42], [1.67, 4.81, 15.75], [1.67, 4.81, 17.67], [3.33, 3.85, 18.66], [3.33, 5.77, 19.65], [3.33, 5.77, 21.56], [3.33, 3.85, 21.9], [5.0, 2.88, 23.72], [3.33, 3.85, 24.05], [3.32, 3.86, 25.96], [1.66, 2.87, 26.96], [1.64, 4.75, 27.96], [1.59, 4.72, 29.9], [-0.01, 5.8, 30.12], [-0.0, 7.69, 7.19], [-0.0, 5.76, 7.42], [0.0, 5.76, 9.36], [-0.0, 7.69, 10.37], [1.67, 6.73, 11.35], [1.67, 6.73, 13.26], [-0.0, 7.69, 13.6], [1.67, 6.73, 15.42], [0.0, 7.69, 15.75], [0.0, 7.69, 17.67], [1.67, 6.73, 18.66], [1.67, 8.65, 19.65], [1.67, 8.65, 21.56], [1.67, 6.73, 21.9], [3.33, 5.77, 23.72], [1.67, 6.73, 24.05], [1.65, 6.71, 25.96], [0.01, 5.79, 26.98], [0.05, 7.74, 27.95], [0.1, 7.75, 29.88], [3.44, 0.04, 30.16], [6.66, 1.92, 7.19], [1.66, 8.65, 7.42], [1.67, 8.65, 9.36], [6.66, 1.92, 10.37], [8.33, 0.96, 11.35], [8.33, 0.96, 13.26], [6.66, 1.92, 13.6], [8.33, 0.96, 15.42], [6.66, 1.92, 15.75], [6.66, 1.92, 17.67], [8.33, 0.96, 18.66], [8.33, 2.88, 19.65], [8.33, 2.88, 21.56], [8.33, 0.96, 21.9], [9.99, 0.0, 23.72], [8.33, 0.96, 24.05], [8.31, 0.99, 25.96], [6.66, 0.04, 26.95], [6.62, 1.98, 27.96], [6.62, 2.04, 29.9], [4.91, 2.97, 30.16], [4.99, 4.8, 7.19], [4.99, 2.88, 7.42], [5.0, 2.88, 9.36], [5.0, 4.8, 10.37], [6.66, 3.84, 11.35], [6.66, 3.85, 13.26], [5.0, 4.81, 13.6], [6.66, 3.85, 15.42], [5.0, 4.81, 15.75], [5.0, 4.81, 17.67], [6.66, 3.85, 18.66], [6.66, 5.77, 19.65], [6.66, 5.77, 21.56], [6.66, 3.85, 21.9], [8.33, 2.88, 23.72], [6.66, 3.85, 24.05], [6.63, 3.86, 25.96], [4.98, 2.91, 26.96], [4.93, 4.83, 27.95], [4.9, 4.88, 29.88], [3.2, 5.81, 30.17], [3.33, 7.69, 7.19], [3.33, 5.76, 7.42], [3.33, 5.76, 9.36], [3.33, 7.69, 10.37], [5.0, 6.73, 11.35], [5.0, 6.73, 13.26], [3.33, 7.69, 13.6], [5.0, 6.73, 15.42], [3.33, 7.69, 15.75], [3.33, 7.69, 17.67], [5.0, 6.73, 18.66], [5.0, 8.65, 19.65], [5.0, 8.65, 21.56], [5.0, 6.73, 21.9], [6.66, 5.77, 23.72], [5.0, 6.73, 24.05], [5.02, 6.74, 25.96], [3.3, 5.76, 26.95], [3.33, 7.69, 27.87], [3.33, 7.7, 29.76], [6.75, 0.1, 30.17], [2.18, 0.83, 43.21], [3.71, 0.38, 41.09], [3.33, 1.93, 38.9], [2.18, 0.85, 36.65], [3.67, 0.4, 34.38], [3.33, 1.93, 32.1], [9.48, 0.16, 43.21], [-3.97, 8.37, 41.09], [0.64, 1.27, 38.9], [9.49, 0.17, 36.68], [-3.97, 8.44, 34.47], [0.51, 1.39, 32.18], [-3.59, 6.82, 43.21], [-2.05, 6.37, 41.09], [-2.44, 7.92, 38.9], [-3.6, 6.84, 36.7], [-2.09, 6.43, 34.59], [-2.59, 7.82, 32.23], [1.79, 8.15, 43.21], [3.33, 7.7, 41.09], [7.94, 0.6, 38.9], [1.78, 8.14, 36.68], [3.33, 7.7, 34.58], [7.96, 0.55, 32.44], [3.71, 6.15, 43.21], [5.25, 5.71, 41.09], [4.87, 7.26, 38.9], [3.73, 6.13, 36.68], [5.27, 5.66, 34.55], [4.81, 7.27, 32.44], [5.64, 4.15, 43.21], [7.17, 3.71, 41.09], [6.79, 5.26, 38.9], [5.62, 4.13, 36.69], [7.14, 3.64, 34.59], [6.84, 5.22, 32.51], [-0.9, 7.48, 43.21], [0.64, 7.04, 41.09], [0.25, 8.59, 38.9], [-0.91, 7.5, 36.69], [0.6, 7.04, 34.55], [0.22, 8.41, 32.18], [1.02, 5.49, 43.21], [2.56, 5.04, 41.09], [2.18, 6.59, 38.9], [1.06, 5.48, 36.7], [2.63, 5.01, 34.47], [2.22, 6.64, 32.44], [2.95, 3.49, 43.21], [4.48, 3.05, 41.09], [4.1, 4.6, 38.9], [2.96, 3.47, 36.65], [4.49, 2.99, 34.38], [4.27, 4.65, 32.18], [4.87, 1.49, 43.21], [6.4, 1.05, 41.09], [6.02, 2.6, 38.9], [4.84, 1.48, 36.65], [6.34, 1.0, 34.47], [6.19, 2.51, 32.23], [-1.67, 4.82, 43.21], [-0.13, 4.38, 41.09], [-0.51, 5.93, 38.9], [-1.66, 4.82, 36.69], [-0.05, 4.38, 34.59], [-0.58, 5.9, 32.51], [0.26, 2.82, 43.21], [1.79, 2.38, 41.09], [1.41, 3.93, 38.9], [0.28, 2.82, 36.69], [1.83, 2.41, 34.38], [1.4, 4.12, 32.23], [7.56, 2.16, 43.21], [-0.9, 1.71, 41.09], [-1.28, 3.27, 38.9], [7.54, 2.13, 36.7], [-0.87, 1.75, 34.55], [-1.27, 3.34, 32.51]], "relaxed_positions_A": [[-0.0, 1.92, 7.19], [4.99, 8.65, 7.42], [5.0, 8.65, 9.36], [0.0, 1.92, 10.37], [1.67, 0.96, 11.35], [1.67, 0.96, 13.26], [0.0, 1.92, 13.6], [1.67, 0.96, 15.42], [0.0, 1.92, 15.75], [0.0, 1.92, 17.67], [1.67, 0.96, 18.66], [1.67, 2.88, 19.65], [1.67, 2.88, 21.56], [1.67, 0.96, 21.9], [3.33, 0.0, 23.72], [1.67, 0.96, 24.05], [1.66, 0.95, 25.96], [-4.97, 8.64, 26.94], [0.02, 1.85, 27.98], [0.0, 1.8, 29.89], [-1.63, 2.9, 30.16], [-1.67, 4.8, 7.19], [8.32, 2.88, 7.42], [8.33, 2.88, 9.36], [-1.67, 4.8, 10.37], [0.0, 3.84, 11.35], [0.0, 3.85, 13.26], [-1.67, 4.81, 13.6], [0.0, 3.85, 15.42], [-1.67, 4.81, 15.75], [-1.67, 4.81, 17.67], [0.0, 3.85, 18.66], [0.0, 5.77, 19.65], [0.0, 5.77, 21.56], [0.0, 3.85, 21.9], [1.67, 2.88, 23.72], [0.0, 3.85, 24.05], [0.01, 3.81, 25.97], [8.33, 2.87, 26.97], [-1.67, 4.81, 27.9], [-1.67, 4.82, 29.78], [6.65, 5.75, 30.16], [-3.33, 7.69, 7.19], [6.66, 5.76, 7.42], [6.66, 5.76, 9.36], [-3.33, 7.69, 10.37], [-1.66, 6.73, 11.35], [-1.67, 6.73, 13.26], [-3.33, 7.69, 13.6], [-1.67, 6.73, 15.42], [-3.33, 7.69, 15.75], [-3.33, 7.69, 17.67], [-1.67, 6.73, 18.66], [-1.67, 8.65, 19.65], [-1.67, 8.65, 21.56], [-1.67, 6.73, 21.9], [0.0, 5.77, 23.72], [-1.67, 6.73, 24.05], [-1.64, 6.76, 25.97], [6.64, 5.77, 26.97], [-3.27, 7.69, 27.98], [-3.22, 7.68, 29.9], [5.02, 8.52, 30.2], [3.33, 1.92, 7.19], [-1.67, 8.65, 7.42], [-1.66, 8.65, 9.36], [3.33, 1.92, 10.37], [5.0, 0.96, 11.35], [5.0, 0.96, 13.26], [3.33, 1.92, 13.6], [5.0, 0.96, 15.42], [3.33, 1.92, 15.75], [3.33, 1.92, 17.67], [5.0, 0.96, 18.66], [5.0, 2.88, 19.65], [5.0, 2.88, 21.56], [5.0, 0.96, 21.9], [6.66, 0.0, 23.72], [5.0, 0.96, 24.05], [5.01, 0.97, 25.96], [3.35, 0.01, 26.96], [3.33, 1.92, 27.95], [3.33, 1.93, 29.85], [1.64, 2.78, 30.17], [1.66, 4.8, 7.19], [1.66, 2.88, 7.42], [1.67, 2.88, 9.36], [1.67, 4.8, 10.37], [3.33, 3.84, 11.35], [3.33, 3.85, 13.26], [1.67, 4.81, 13.6], [3.33, 3.85, 15.42], [1.67, 4.81, 15.75], [1.67, 4.81, 17.67], [3.33, 3.85, 18.66], [3.33, 5.77, 19.65], [3.33, 5.77, 21.56], [3.33, 3.85, 21.9], [5.0, 2.88, 23.72], [3.33, 3.85, 24.05], [3.32, 3.85, 25.96], [1.66, 2.87, 26.96], [1.63, 4.76, 27.98], [1.59, 4.72, 29.9], [-0.02, 5.8, 30.16], [-0.0, 7.69, 7.19], [-0.0, 5.76, 7.42], [0.0, 5.76, 9.36], [0.0, 7.69, 10.37], [1.67, 6.73, 11.35], [1.67, 6.73, 13.26], [0.0, 7.69, 13.6], [1.67, 6.73, 15.42], [0.0, 7.69, 15.75], [0.0, 7.69, 17.67], [1.67, 6.73, 18.66], [1.67, 8.65, 19.65], [1.67, 8.65, 21.56], [1.67, 6.73, 21.9], [3.33, 5.77, 23.72], [1.67, 6.73, 24.05], [1.65, 6.7, 25.96], [0.01, 5.79, 26.97], [0.06, 7.75, 27.98], [0.11, 7.76, 29.9], [3.43, 0.03, 30.17], [6.66, 1.92, 7.19], [1.66, 8.65, 7.42], [1.67, 8.65, 9.36], [6.66, 1.92, 10.37], [8.33, 0.96, 11.35], [8.33, 0.96, 13.26], [6.66, 1.92, 13.6], [8.33, 0.96, 15.42], [6.66, 1.92, 15.75], [6.66, 1.92, 17.67], [8.33, 0.96, 18.66], [8.33, 2.88, 19.65], [8.33, 2.88, 21.56], [8.33, 0.96, 21.9], [9.99, 0.0, 23.72], [8.33, 0.96, 24.05], [8.31, 0.99, 25.96], [6.66, 0.03, 26.95], [6.63, 1.98, 27.99], [6.63, 2.03, 29.91], [4.92, 2.96, 30.18], [4.99, 4.8, 7.19], [4.99, 2.88, 7.42], [5.0, 2.88, 9.36], [5.0, 4.8, 10.37], [6.66, 3.84, 11.35], [6.66, 3.85, 13.26], [5.0, 4.81, 13.6], [6.66, 3.85, 15.42], [5.0, 4.81, 15.75], [5.0, 4.81, 17.67], [6.66, 3.85, 18.66], [6.66, 5.77, 19.65], [6.66, 5.77, 21.56], [6.66, 3.85, 21.9], [8.33, 2.88, 23.72], [6.66, 3.85, 24.05], [6.63, 3.86, 25.97], [4.98, 2.9, 26.96], [4.92, 4.83, 27.98], [4.88, 4.87, 29.9], [3.2, 5.81, 30.2], [3.33, 7.69, 7.19], [3.33, 5.76, 7.42], [3.33, 5.76, 9.36], [3.33, 7.69, 10.37], [5.0, 6.73, 11.35], [5.0, 6.73, 13.26], [3.33, 7.69, 13.6], [5.0, 6.73, 15.42], [3.33, 7.69, 15.75], [3.33, 7.69, 17.67], [5.0, 6.73, 18.66], [5.0, 8.65, 19.65], [5.0, 8.65, 21.56], [5.0, 6.73, 21.9], [6.66, 5.77, 23.72], [5.0, 6.73, 24.05], [5.03, 6.73, 25.96], [3.3, 5.76, 26.95], [3.33, 7.69, 27.87], [3.33, 7.69, 29.76], [6.77, 0.09, 30.21], [2.18, 0.82, 43.23], [3.72, 0.38, 41.1], [3.33, 1.93, 38.92], [2.18, 0.84, 36.68], [3.68, 0.39, 34.42], [3.33, 1.93, 32.16], [9.48, 0.16, 43.23], [-3.97, 8.36, 41.1], [0.64, 1.26, 38.92], [9.47, 0.17, 36.73], [-3.99, 8.43, 34.5], [0.52, 1.37, 32.22], [-3.58, 6.81, 43.23], [-2.05, 6.37, 41.1], [-2.43, 7.92, 38.92], [-3.6, 6.84, 36.73], [-2.09, 6.45, 34.6], [-2.58, 7.82, 32.26], [1.8, 8.14, 43.23], [3.33, 7.7, 41.1], [7.94, 0.6, 38.92], [1.78, 8.13, 36.72], [3.34, 7.69, 34.61], [7.98, 0.54, 32.47], [3.72, 6.15, 43.23], [5.26, 5.7, 41.1], [4.87, 7.25, 38.92], [3.73, 6.14, 36.72], [5.27, 5.67, 34.57], [4.81, 7.25, 32.46], [5.64, 4.15, 43.23], [7.18, 3.71, 41.1], [6.79, 5.26, 38.92], [5.62, 4.14, 36.72], [7.12, 3.62, 34.6], [6.86, 5.21, 32.54], [-0.89, 7.48, 43.23], [0.64, 7.03, 41.1], [0.26, 8.59, 38.92], [-0.9, 7.49, 36.72], [0.61, 7.03, 34.57], [0.22, 8.43, 32.22], [1.03, 5.48, 43.23], [2.57, 5.04, 41.1], [2.18, 6.59, 38.92], [1.05, 5.49, 36.73], [2.62, 5.02, 34.51], [2.22, 6.63, 32.46], [2.95, 3.48, 43.23], [4.49, 3.04, 41.1], [4.1, 4.59, 38.92], [2.96, 3.47, 36.69], [4.49, 3.01, 34.41], [4.26, 4.63, 32.22], [4.87, 1.49, 43.23], [6.41, 1.04, 41.1], [6.02, 2.59, 38.92], [4.85, 1.48, 36.69], [6.36, 0.99, 34.51], [6.19, 2.51, 32.26], [-1.66, 4.81, 43.23], [-0.12, 4.37, 41.1], [-0.51, 5.92, 38.92], [-1.67, 4.82, 36.71], [-0.04, 4.37, 34.6], [-0.58, 5.9, 32.54], [0.26, 2.82, 43.23], [1.8, 2.37, 41.1], [1.41, 3.93, 38.92], [0.28, 2.82, 36.72], [1.82, 2.39, 34.42], [1.39, 4.1, 32.26], [7.56, 2.15, 43.23], [-0.89, 1.71, 41.1], [-1.28, 3.26, 38.92], [7.55, 2.13, 36.73], [-0.89, 1.73, 34.58], [-1.26, 3.33, 32.55]], "largest_force_eV_per_A": 0.036}, "run_times": ["structure search with the learned potential PET-MAD and D3 (267 atoms): 509 s on 16 vCPUs (AMD EPYC).", "r²SCAN+rVV10 potentials and edges of a bulk crystal in our DFT code (7 atoms): 5 s on 16 vCPUs (AMD EPYC).", "HSE06 band edges of a bulk crystal in our DFT code (7 atoms): 17 s on 16 vCPUs (AMD EPYC).", "r²SCAN+rVV10 relaxation of a slab in our DFT code, 3 runs (78 to 267 atoms): 65 to 753 s each on 16 vCPUs (AMD EPYC, Intel Xeon).", "r²SCAN+rVV10 single point of a slab in our DFT code (267 atoms): 431 s on 60 vCPUs (AMD EPYC).", "r²SCAN+rVV10 single point of a slab in our DFT code, 2 runs (78 to 189 atoms): 77 to 89 s each on 16 vCPUs (AMD EPYC)."]}